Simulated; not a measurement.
{"material": "CaPt5", "structure_type": "space group P6/mmm", "space_group": "P6/mmm (191)", "method": "Plane-wave PAW DFT, on a perfect, fully ordered crystal. r²SCAN, PBEsol and RPBE each relaxed it at 0 K within its space group, and searched its primitive cell for a lower electronic or magnetic state. Each keeps its own lattice. The main method is r²SCAN, whose lattice and moments any further method takes, with no such search. Spin–orbit coupling is left out unless it's named. The values are thermal means at 295 K over the interpolated bands' Fermi surface, of both spins. ρλ is the resistivity times the mean free path if every state has the same path, and at equal specularity and reflection a lower one usually means that walls and grain boundaries cost less. Its mean is that of the mean conductivity. The ballistic conductance is per area of the named plane. Sheets are counted in the double-zone scheme where the space group sticks bands together. A separate HSE06 run did search for a lower state, and the doubts give its result. These values have no lab check of their own.", "conventional_cell_by_method": {"r²SCAN": {"a_A": 5.3513, "c_A": 4.3885}, "PBEsol": {"a_A": 5.3171, "c_A": 4.3698}, "RPBE": {"a_A": 5.4317, "c_A": 4.4513}}, "primitive_cell_in_r²SCAN": {"vectors_A": [[5.3513, 0.0, 0.0], [-2.6756, 4.6343, 0.0], [0.0, 0.0, 4.3885]], "fractional_sites": [["Ca", 0.0, 0.0, 0.0], ["Pt", 0.3333, 0.6667, 0.0], ["Pt", 0.6667, 0.3333, 0.0], ["Pt", 0.5, 0.0, 0.5], ["Pt", 0.0, 0.5, 0.5], ["Pt", 0.5, 0.5, 0.5]]}, "by_method": {"r²SCAN": {"rho_lambda_1e-16_ohm_m2": {"along a": 14.3, "along c": 8.53, "mean": 11.7}, "ballistic_conductance_1e15_S_m2": {"(0001)": 0.721, "(10-10)": 0.514, "(11-20)": 0.525, "(10-11)": 0.706, "mean over all planes": 0.641}, "area_of_both_spins_per_A2": 26.1, "mean_speed_1e5_m_s": 6.27, "states_per_eV_and_atom": 0.51}, "PBEsol": {"rho_lambda_1e-16_ohm_m2": {"along a": 14.0, "along c": 8.46, "mean": 11.5}, "ballistic_conductance_1e15_S_m2": {"(0001)": 0.729, "(10-10)": 0.526, "(11-20)": 0.538, "(10-11)": 0.717, "mean over all planes": 0.652}, "area_of_both_spins_per_A2": 26.6, "mean_speed_1e5_m_s": 6.03, "states_per_eV_and_atom": 0.531}, "RPBE": {"rho_lambda_1e-16_ohm_m2": {"along a": 14.5, "along c": 8.67, "mean": 11.9}, "ballistic_conductance_1e15_S_m2": {"(0001)": 0.71, "(10-10)": 0.507, "(11-20)": 0.518, "(10-11)": 0.696, "mean over all planes": 0.632}, "area_of_both_spins_per_A2": 25.8, "mean_speed_1e5_m_s": 5.65, "states_per_eV_and_atom": 0.586}, "r²SCAN with spin–orbit coupling": {"rho_lambda_1e-16_ohm_m2": {"along a": 16.5, "along c": 10.7, "mean": 14.0}, "ballistic_conductance_1e15_S_m2": {"(0001)": 0.581, "(10-10)": 0.445, "(11-20)": 0.453, "(10-11)": 0.584, "mean over all planes": 0.536}, "area_of_both_spins_per_A2": 21.8, "mean_speed_1e5_m_s": 5.55, "states_per_eV_and_atom": 0.488}, "LAK": {"rho_lambda_1e-16_ohm_m2": {"along a": 14.5, "along c": 8.57, "mean": 11.8}, "ballistic_conductance_1e15_S_m2": {"(0001)": 0.718, "(10-10)": 0.507, "(11-20)": 0.519, "(10-11)": 0.7, "mean over all planes": 0.636}, "area_of_both_spins_per_A2": 25.9, "mean_speed_1e5_m_s": 6.35, "states_per_eV_and_atom": 0.5}, "TASK": {"rho_lambda_1e-16_ohm_m2": {"along a": 14.8, "along c": 8.56, "mean": 11.9}, "ballistic_conductance_1e15_S_m2": {"(0001)": 0.716, "(10-10)": 0.498, "(11-20)": 0.509, "(10-11)": 0.696, "mean over all planes": 0.629}, "area_of_both_spins_per_A2": 25.7, "mean_speed_1e5_m_s": 6.54, "states_per_eV_and_atom": 0.48}, "HSE06": {"rho_lambda_1e-16_ohm_m2": {"along a": 14.1, "along c": 8.25, "mean": 11.4}, "ballistic_conductance_1e15_S_m2": {"(0001)": 0.743, "(10-10)": 0.524, "(11-20)": 0.536, "(10-11)": 0.724, "mean over all planes": 0.657}, "area_of_both_spins_per_A2": 26.8, "mean_speed_1e5_m_s": 7.53, "states_per_eV_and_atom": 0.433}}, "mean_rho_lambda": {"range_across_methods_as_percent_of_their_mean": 21.0, "over_copper's_in_the_same_functional": {"r²SCAN": 1.78, "PBEsol": 1.76, "RPBE": 1.71, "r²SCAN with spin–orbit coupling": 2.13, "LAK": 1.79, "TASK": 1.81, "HSE06": 1.73}}, "sheets_in_r²SCAN_at_0_K_with_at_least_1_percent_of_the_area": [{"copies": 1, "form": "open", "percent_of_the_area": 51.0, "mean_speed_1e5_m_s": 5.4}, {"copies": 1, "form": "closed, around holes", "percent_of_the_area": 15.0, "mean_speed_1e5_m_s": 7.9}, {"copies": 1, "form": "closed, around holes", "percent_of_the_area": 10.0, "mean_speed_1e5_m_s": 6.25}, {"copies": 1, "form": "open", "percent_of_the_area": 6.6, "mean_speed_1e5_m_s": 4.84}, {"copies": 1, "form": "closed, around holes", "percent_of_the_area": 6.3, "mean_speed_1e5_m_s": 8.3}, {"copies": 1, "form": "closed, around holes", "percent_of_the_area": 5.8, "mean_speed_1e5_m_s": 8.48}, {"copies": 1, "form": "closed, around holes", "percent_of_the_area": 2.7, "mean_speed_1e5_m_s": 9.57}], "percent_of_the_projected_states_within_0.1_eV_of_the_Fermi_level_in_r²SCAN": {"Ca s": 2, "Ca d": 1, "Pt s": 9, "Pt p": 4, "Pt d": 84}, "notes_on_the_results": {"doubts": ["In HSE06 the program warned of a possible lower state, with a gap or unpaired spins, though true metals can get that warning too. A search of the primitive cell found none."]}, "run_times": ["r²SCAN relaxation of the crystal, with a search for lower electronic states, in the DFT code (6 atoms): 47 s on 32 vCPUs (AMD EPYC).", "PBEsol relaxation of the crystal, with a search for lower electronic states, in the DFT code (6 atoms): 53 s on 32 vCPUs (Intel Xeon).", "RPBE relaxation of the crystal, with a search for lower electronic states, in the DFT code (6 atoms): 54 s on 32 vCPUs (AMD EPYC 9755).", "r²SCAN Fermi surface, in the DFT code (6 atoms): 30 s on 16 vCPUs (AMD EPYC 9755).", "PBEsol Fermi surface, in the DFT code (6 atoms): 19 s on 16 vCPUs (AMD EPYC 9755).", "RPBE Fermi surface, in the DFT code (6 atoms): 13 s on 16 vCPUs (AMD EPYC 9755).", "r²SCAN with spin–orbit coupling Fermi surface, in the DFT code (6 atoms): 53 s on 16 vCPUs (AMD EPYC 9755).", "LAK Fermi surface, in the DFT code (6 atoms): 20 s on 16 vCPUs (Intel Xeon 6975P-C).", "TASK Fermi surface, in the DFT code (6 atoms): 21 s on 16 vCPUs (AMD EPYC 9755).", "HSE06 Fermi surface, in the DFT code (6 atoms): 47 s on 16 vCPUs (AMD EPYC 9755).", "HSE06 Fermi surface after a search for lower electronic states, in the DFT code (6 atoms): 219 s on 16 vCPUs (Intel Xeon 6975P-C)."]}